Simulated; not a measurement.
{"formula": "La3Y2Ge3", "space_group": "P6_3/mcm", "property": "a calculation that gave no result", "of": {"calculation": "magnetocrystalline anisotropy", "settings": {"functional": "r2SCAN", "self-consistent": false}}, "method": {"name": "magnetocrystalline anisotropy, for the crystal as relaxed in r²SCAN", "program": "dft"}, "caution": "The crystal's structure or ground state is in some doubt; see the notes after the results.", "structure": {"cell": {"a": 8.897, "c": 6.621}, "sites": [["La", "6g", 0.2583, 0, 0.25], ["Y", "4d", "1/3", "2/3", 0], ["Ge", "6g", 0.6087, 0, 0.25]], "relaxed_in": "r²SCAN", "starting_structure": "a guess, made by putting other elements into a known structure and scaling its cell"}, "ground_state": {"method": "r²SCAN", "program": "dft", "energy_above_hull_meV_per_atom": 50, "magnetic_order": "ferromagnetic", "kind_of_order_is_decided_in_this_method": false}, "notes_on_the_results": {"notes": ["The anisotropy is not settled, since the spins' response to spin–orbit coupling could not be solved.", "The remaining notes are on the crystal's structure and ground state.", "The magnetic order is undecided, since the lowest states are too close to rank with confidence. DFT often gives a metal weak moments that the real one lacks, so this one's may not be real."]}, "run_times": {"this_calculation": ["r²SCAN single point with force-theorem magnetic anisotropy, stopped by an error (16 atoms, 150 k-points, spin-polarised): 2.6 min on 16 vCPUs (Intel Xeon)."]}}